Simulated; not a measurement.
{"material": "amorphous Al₅₀Si₅₀ oxide", "family": "silicate, aluminate and oxynitride glasses", "design": {"Al": 50, "Mg": 0, "Sr": 0, "La": 0, "Y": 0, "Sc": 0, "Ta": 0, "Ti": 0, "nitrogen": 0}, "nominal_atomic_percent": {"Al": 18.18, "Si": 18.18, "O": 63.64}, "method": "One small cell of this glass, which a learned potential quenched from the melt. r²SCAN in the DFT code relaxed the atoms without spin, in a cell whose volume the potential had set, and HSE06 was run on the result. A gap lies between a cell's highest filled and lowest empty levels at Γ, so tail and defect states count. The formation energy is from the elements' crystals and O₂ and N₂ molecules, with no correction. The quench is many orders of magnitude faster than any real melt's, and the glass has no hydrogen or pores, so a deposited film may be denser or lighter. This composition may crystallise or unmix when it is really melted.", "check_against_measurements": "None of these values has been checked against measurements.", "atoms_in_the_cell": {"Al": 14, "O": 49, "Si": 14}, "shows_crystalline_order": false, "formation_energy_ev_per_atom": -2.979, "r2scan_gap_ev": 4.531, "hse06_gap_ev": 5.641, "relaxation": {"converged": true, "steps": 6, "energy_change_ev": -0.096, "largest_force_left_ev_per_angstrom": 0.022}, "structure_from_the_learned_potential": {"cubic_cell_side_angstrom": 10.157, "positions_angstrom": {"Al": [[4.383, 3.087, 10.089], [5.594, 5.909, 1.881], [2.178, 0.844, 6.218], [9.157, 7.186, 7.518], [6.829, 3.915, 4.4], [7.728, 6.945, 3.188], [4.939, 4.116, 7.023], [10.096, 3.34, 5.513], [9.79, 2.435, 1.134], [5.83, 1.684, 2.372], [9.733, 5.481, 1.978], [1.506, 1.463, 3.614], [7.348, 3.714, 0.318], [6.298, 6.292, 8.828]], "O": [[8.496, 3.078, 4.469], [2.289, 1.208, 8.013], [9.348, 6.034, 3.668], [7.757, 8.184, 4.332], [0.941, 1.846, 5.35], [3.105, 4.192, 0.011], [8.651, 9.433, 0.454], [5.865, 7.616, 2.369], [1.044, 1.789, 0.328], [1.465, 7.29, 4.32], [1.708, 9.915, 3.493], [2.895, 2.505, 3.405], [7.206, 0.323, 8.608], [6.502, 9.522, 6.257], [9.932, 0.502, 8.646], [4.584, 2.751, 8.173], [6.677, 4.071, 6.206], [8.913, 4.042, 1.282], [9.586, 7.379, 9.199], [2.526, 6.792, 10.133], [7.528, 1.559, 2.606], [8.829, 8.698, 6.744], [7.824, 5.934, 7.764], [5.205, 0.1, 2.513], [3.859, 1.41, 10.08], [3.503, 8.632, 1.435], [6.464, 5.493, 0.352], [10.051, 1.806, 2.841], [3.914, 5.611, 1.967], [2.153, 9.306, 5.946], [5.51, 2.734, 3.872], [5.049, 5.48, 8.001], [9.254, 3.7, 6.969], [1.22, 5.226, 1.61], [6.741, 5.331, 3.259], [8.419, 1.892, 0.164], [3.707, 1.489, 5.663], [8.573, 0.442, 4.841], [6.254, 8.023, 8.601], [4.068, 4.034, 5.524], [7.279, 3.654, 8.742], [0.728, 8.199, 1.245], [5.825, 2.933, 1.011], [10.103, 6.413, 6.318], [4.693, 10.107, 7.963], [0.897, 4.579, 4.793], [1.991, 9.474, 9.623], [8.664, 6.952, 1.535], [3.84, 8.424, 3.982]], "Si": [[8.62, 1.582, 3.73], [1.252, 0.721, 9.306], [2.218, 8.279, 0.547], [2.282, 8.715, 4.442], [9.439, 8.013, 0.497], [7.94, 9.219, 5.526], [3.945, 1.24, 8.499], [2.675, 5.436, 0.922], [3.959, 2.706, 4.618], [0.434, 6.132, 4.829], [7.855, 4.301, 7.413], [4.643, 8.762, 2.593], [8.519, 0.482, 9.502], [6.188, 9.441, 7.856]]}}, "structure_relaxed_by_dft": {"cubic_cell_side_angstrom": 10.157, "positions_angstrom": {"Al": [[4.375, 3.081, 10.07], [5.57, 5.904, 1.9], [2.157, 0.811, 6.216], [9.178, 7.196, 7.516], [6.817, 3.913, 4.415], [7.715, 6.962, 3.177], [4.932, 4.143, 7.025], [10.113, 3.36, 5.517], [9.792, 2.455, 1.117], [5.831, 1.674, 2.373], [9.733, 5.5, 1.963], [1.519, 1.471, 3.603], [7.328, 3.743, 0.318], [6.295, 6.312, 8.821]], "O": [[8.492, 3.071, 4.476], [2.299, 1.195, 8.016], [9.345, 6.036, 3.645], [7.768, 8.172, 4.35], [0.941, 1.852, 5.344], [3.091, 4.174, 10.151], [8.656, 9.433, 0.434], [5.859, 7.61, 2.391], [1.052, 1.791, 0.337], [1.461, 7.29, 4.286], [1.726, 9.929, 3.523], [2.906, 2.521, 3.394], [7.222, 0.345, 8.584], [6.501, 9.553, 6.23], [9.955, 0.49, 8.647], [4.58, 2.751, 8.169], [6.683, 4.096, 6.215], [8.903, 4.05, 1.271], [9.616, 7.381, 9.197], [2.528, 6.78, 10.149], [7.533, 1.552, 2.598], [8.815, 8.716, 6.773], [7.835, 5.939, 7.785], [5.196, 0.1, 2.543], [3.882, 1.394, 10.073], [3.49, 8.617, 1.471], [6.451, 5.498, 0.36], [10.056, 1.822, 2.83], [3.896, 5.593, 1.973], [2.108, 9.271, 5.974], [5.509, 2.719, 3.881], [5.042, 5.472, 8.044], [9.268, 3.719, 6.972], [1.208, 5.179, 1.592], [6.736, 5.325, 3.265], [8.44, 1.886, 0.148], [3.669, 1.48, 5.647], [8.594, 0.431, 4.821], [6.285, 8.038, 8.577], [4.074, 4.038, 5.524], [7.28, 3.646, 8.744], [0.721, 8.172, 1.262], [5.817, 2.93, 1.009], [10.068, 6.418, 6.276], [4.707, 10.106, 7.951], [0.909, 4.586, 4.774], [1.987, 9.462, 9.652], [8.643, 6.951, 1.509], [3.839, 8.435, 4.021]], "Si": [[8.627, 1.588, 3.72], [1.266, 0.708, 9.321], [2.213, 8.258, 0.571], [2.274, 8.708, 4.464], [9.444, 8.014, 0.489], [7.946, 9.225, 5.534], [3.963, 1.237, 8.485], [2.671, 5.417, 0.915], [3.945, 2.708, 4.625], [0.437, 6.138, 4.807], [7.865, 4.314, 7.424], [4.627, 8.758, 2.629], [8.533, 0.482, 9.485], [6.207, 9.454, 7.831]]}}, "run_times": ["a learned potential's quench at 7 K/ps in LAMMPS, 4 melts to a run, 4 runs (399 to 404 atoms): 4,184 to 4,229 s each on 4 vCPUs (AMD EPYC).", "a learned potential's quench of 6 small cells in LAMMPS (77 atoms): 222 s on 4 vCPUs (AMD EPYC).", "r²SCAN relaxation, 6 runs (77 atoms): 13 to 44 s each on 16 vCPUs (AMD EPYC).", "r²SCAN single point, 6 runs (77 atoms): 6 to 14 s each on 16 vCPUs (AMD EPYC, Intel Xeon).", "HSE06 single point, 6 runs (77 atoms): 20 to 66 s each on 16 vCPUs (AMD EPYC)."]}